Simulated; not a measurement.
{"formula": "LiGdS2", "space_group": "I4_1/amd", "property": "band gap", "method": {"name": "HSE06, without phonons or spin–orbit coupling", "program": "dft", "known_error": "In our tests on 150 semiconductors to which it gave 1 to 4 eV, HSE06 missed the measured gap by 0.3 eV on average, and was up to about 1 eV too narrow in ionic ones."}, "notes": ["Whether the gap is direct is judged in the zone of the magnetic cell, which is twice as large as the crystal's primitive cell and folds its bands.", "HSE06 with spin–orbit coupling isn't set up here for magnets.", "The remaining notes are on the crystal's structure and ground state.", "r²SCAN can choose the wrong magnetic order, or give one to a crystal that really has none."], "values": {"band_gap_eV": 2.94, "gap_type": "direct", "least_direct_gap_eV": 2.94, "band_gap_with_spin_orbit_eV": null}, "structure": {"origin_choice": 2, "cell": {"a": 5.485, "c": 11.28}, "sites": [["Li", "4a", 0, 0.75, 0.125], ["Gd", "4b", 0, 0.25, 0.375], ["S", "8e", 0, 0.25, 0.1306]], "relaxed_in": "r²SCAN", "starting_structure": "a guess, made by putting other elements into another crystal's structure, and relaxing or resizing it with learned potentials"}, "ground_state": {"method": "r²SCAN", "program": "dft", "energy_above_hull_meV_per_atom": 0, "band_gap_eV": 2.46, "magnetic_order": "antiferromagnetic"}, "run_times": {"this_property": ["HSE06 single point with band energies (16 atoms, 3×3×3 k-mesh, bands at 7 k-points, spin-polarised): 52 s on 16 vCPUs (Intel Xeon).", "PBEsol+U single point (16 atoms, 8 k-points, spin-polarised): 11 s on 4 vCPUs (Intel Xeon).", "HSE06 single point (16 atoms, 3×3×3 k-mesh, spin-polarised): 29 s on 16 vCPUs (Intel Xeon).", "Together these used 22 vCPU-minutes."]}}